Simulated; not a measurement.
{"material": "Im-3 IrP₃(100) on I4/mmm K₂MgH₄(001)", "family": "junctions of semiconductors and insulators", "design": {"substrate": "K2MgH4", "film": "IrP3", "fit": 1}, "method": "One abrupt interface between two stoichiometric slabs in vacuum, at 0 K, with the film strained to the substrate. Indices are on the axes of each space group's standard setting. Each crystal was relaxed beforehand in r²SCAN+rVV10 in VASP. The learned potential PET-MAD ranked its faces and endings, and with D3 chose the arrangement, and but for magnetic metals and some other magnets set the film's thinning and inner displacements and each slab's far face, which DFT holds as they are. r²SCAN+rVV10 in our DFT code (PAW, 480 eV, dipole correction) relaxed up to 6 Å on each side of the interface, and the same atoms of each slab alone, for up to three pairs of endings. The values are those of the pair with the highest work of separation less the cost of its two cuts, which is the potential's less what the bare slabs gain in DFT. Band edges are those of the unstrained bulk crystals in HSE06, plus any spin–orbit shift from r²SCAN in VASP, lined up by the atoms' potentials in each slab's middle, and followed to the interface along any field there.", "check_against_measurements": {"summary": "The valence offsets were compared with published measurements on 103 pairs, whatever face was measured, and the conduction offsets on 40, many of them derived from measured gaps. They were 0.91 and 0.93 eV off (root mean square). Half of the valence offsets were within 0.38 eV, but 19 missed by over 1 eV, and the worst by 3.9 eV. Sorted afterwards, those with a face that is said to be made neutral by a partly filled plane, or with a warning of a field, did no better than predicting no change, and those with a gap of over 6 eV were about 1.2 eV off. The work and the dipole are unchecked. About a fifth of the library was added after this comparison: most of its magnets, ordered alloys and semimetals, every crystal of over 24 atoms, and those with Pr, Nd or a noble gas.", "properties": {"valence offset": {"bar": "missed, with a mean error in a change of 0.92 eV, against a bar of 0.35 and 1.76 for predicting no change", "least_change_taken_as_resolved": "0.95 eV"}, "conduction offset": {"bar": "missed, with a mean error in a change of 0.70 eV, against a bar of 0.35 and 1.42 for predicting no change", "least_change_taken_as_resolved": "0.95 eV"}}}, "known_limit": "Our DFT code often warns that a k-mesh, which is shifted off Γ, lacks the crystal's symmetry. For 107 bulk crystals with that warning, the HSE06 gaps were within 0.1 eV of VASP's. Its effect on the slabs is untested.", "warnings": ["Nothing tests how far the two crystals would react in time, or whether this interface could be grown. Other faces, endings or oxygen contents can give very different values."], "caution": "Some of these results are doubtful; see the notes after them.", "substrate": {"formula": "K2MgH4", "space_group": "I4/mmm", "lattice_lengths_A": [3.986, 3.986, 13.451], "face": "(001)", "cells_in_the_ending": 1, "outer_planes_before_relaxing": "KH, MgH₂ at 2.0 Å", "on_the_relaxed_bare_face": "each element's outermost atom lies at a depth of 0.0 Å for H, 0.0 Å for K and 2.0 Å for Mg", "hse06_gap_eV": 4.6, "r2scan_rvv10_gap_without_spin_orbit_coupling_eV": 4.06, "spin_orbit_coupling_included": false, "bare_ionisation_energy_eV": 4.19, "bare_electron_affinity_eV": -0.41}, "film": {"formula": "IrP3", "space_group": "Im-3", "lattice_lengths_A": [8.019, 8.019, 8.019], "face": "(100)", "cells_in_the_ending": 1, "outer_planes_before_relaxing": "P₂, P₄ at 1.1 Å, Ir₄ at 2.0 Å, P₄ at 2.9 Å (the cut goes through a plane of P₄, and leaves it partly filled, with P₂)", "on_the_relaxed_bare_face": "each element's outermost atom lies at a depth of 0.0 Å for P and 1.4 Å for Ir", "note": "The lattice lengths are the unstrained crystal's, and the bare levels the strained film's.", "hse06_gap_eV": 0.7, "r2scan_rvv10_gap_without_spin_orbit_coupling_eV": 0.28, "spin_orbit_coupling_included": true, "bare_ionisation_energy_eV": 4.96, "bare_electron_affinity_eV": 4.27}, "fit": "1 cell of IrP₃(100) on 4 of K₂MgH₄(001), with [010] along [010], in 63.6 Å² and 180 atoms; the film is strained by −0.6% and −0.6% in the plane and +0.4% along its normal", "values": {"valence_offset_eV": 1.86, "conduction_offset_eV": -2.05, "work_of_separation_J_per_m2": 0.85, "shortest_distance_across_A": 1.43, "interface_dipole_eV": 2.63, "alignment": "straddling (type I), with the lower conduction edge in IrP₃ and the higher valence edge in IrP₃"}, "standard_errors": {}, "definitions": {"valence_offset_eV": "The film's valence edge less the substrate's.", "conduction_offset_eV": "The film's conduction edge less the substrate's.", "work_of_separation_J_per_m2": "The energy to part the interface into two relaxed slabs, with the film still strained.", "shortest_distance_across_A": "The shortest distance between an atom of the substrate and one of the film.", "interface_dipole_eV": "How far joining raises the film's levels against the substrate's, from where a common vacuum level puts them."}, "search": ["the learned potential PET-MAD, with D3's dispersion, relaxed 32 placings, and has a work of separation of 0.84 J/m² for this one", "K₂MgH₄ ends, before relaxing and in one cell of its face, in KH, MgH₂ at 2.0 Å", "IrP₃ ends, before relaxing and in one cell of its face, in P₂, P₄ at 1.1 Å, Ir₄ at 2.0 Å, P₄ at 2.9 Å (the cut goes through a plane of P₄, and leaves it partly filled, with P₂)"], "other_endings": [], "bonding": "shortest distance across 1.43 Å (P–H, the film's atom first); contacts within 1.17 times their covalent radii and 0.7 Å of both atoms' shortest: P–H 1.6 per nm² at 1.43 Å, P–K 6.3 per nm² at 3.24–3.60 Å, Ir–K 6.3 per nm² at 3.80–3.83 Å", "structure": {"cell_A": [[7.972, 0.0, 0.0], [0.0, 7.972, 0.0], [0.0, 0.0, 56.0]], "symbols": "H K Mg H H K H H K Mg H H K H H K Mg H H K H H K Mg H H K H H K Mg H H K H H K Mg H H K H H K Mg H H K H H K Mg H H K H H K Mg H H K H H K Mg H H K H H K Mg H H K H H K Mg H H K H P P P P P P Ir Ir Ir Ir P P P P P P P P P P P P Ir Ir Ir Ir P P P P P P P P P P P P Ir Ir Ir Ir P P P P P P P P P P P P Ir Ir Ir Ir P P P P P P P P P P P P Ir Ir Ir Ir P P P P P P P P P P P P Ir Ir Ir Ir P P P P P P", "substrate_atoms": 84, "positions_from_the_learned_potential_A": [[7.97, 7.97, 6.63], [1.99, 1.99, 6.66], [7.97, 0.0, 8.6], [1.99, 0.0, 8.62], [0.0, 1.99, 8.62], [1.99, 1.99, 10.54], [7.97, 7.97, 10.6], [1.99, 1.99, 13.31], [0.0, 0.0, 13.36], [1.99, 1.99, 15.31], [0.0, 1.99, 15.31], [1.99, 0.0, 15.31], [0.0, 0.0, 17.25], [1.99, 1.99, 17.3], [0.01, 0.0, 20.01], [2.02, 1.98, 20.09], [0.0, 0.01, 22.02], [1.99, 0.01, 21.92], [7.97, 2.07, 22.05], [2.15, 1.78, 24.13], [3.94, 3.99, 23.94], [7.97, 3.98, 6.63], [1.99, 5.97, 6.66], [7.97, 3.99, 8.6], [1.99, 3.99, 8.62], [0.0, 5.98, 8.62], [1.99, 5.98, 10.54], [7.97, 3.98, 10.6], [1.99, 5.98, 13.31], [0.0, 3.99, 13.36], [1.99, 5.98, 15.31], [0.0, 5.98, 15.31], [1.99, 3.99, 15.31], [0.0, 3.99, 17.25], [1.99, 5.98, 17.3], [7.96, 3.99, 19.92], [2.02, 6.0, 20.09], [7.97, 3.99, 21.8], [1.91, 4.0, 22.06], [0.0, 5.92, 22.05], [2.15, 6.21, 24.13], [4.02, 0.01, 23.78], [3.98, 7.97, 6.63], [5.98, 1.99, 6.66], [3.98, 0.0, 8.6], [5.98, 0.0, 8.62], [3.99, 1.99, 8.62], [5.97, 1.99, 10.54], [3.98, 7.97, 10.6], [5.98, 1.99, 13.31], [3.99, 0.0, 13.36], [5.98, 1.99, 15.31], [3.99, 1.99, 15.31], [5.98, 0.0, 15.31], [3.99, 0.0, 17.25], [5.98, 1.99, 17.3], [3.99, 0.0, 19.95], [5.95, 1.99, 20.09], [4.0, 0.01, 21.93], [6.0, 0.01, 21.9], [3.98, 2.01, 21.93], [5.87, 1.86, 24.12], [1.41, 3.99, 25.09], [3.98, 3.98, 6.63], [5.98, 5.97, 6.66], [3.98, 3.99, 8.6], [5.98, 3.99, 8.62], [3.99, 5.98, 8.62], [5.97, 5.98, 10.54], [3.98, 3.98, 10.6], [5.98, 5.98, 13.31], [3.99, 3.99, 13.36], [5.98, 5.98, 15.31], [3.99, 5.98, 15.31], [5.98, 3.99, 15.31], [3.99, 3.99, 17.25], [5.98, 5.98, 17.3], [3.98, 3.99, 20.03], [5.95, 6.0, 20.09], [3.98, 3.99, 22.07], [6.05, 4.0, 22.07], [3.98, 5.98, 21.93], [5.86, 6.13, 24.13], [0.01, 0.01, 23.88], [6.84, 3.99, 49.37], [1.14, 4.0, 49.37], [3.99, 1.08, 48.72], [3.99, 6.91, 48.71], [1.02, 0.01, 48.47], [6.96, 0.01, 48.47], [1.99, 2.05, 47.94], [5.99, 5.93, 47.94], [1.99, 5.93, 47.93], [5.99, 2.05, 47.94], [2.91, 3.99, 47.09], [5.08, 3.99, 47.09], [0.01, 2.86, 47.06], [0.01, 5.12, 47.06], [2.82, 1.12, 45.99], [5.17, 6.86, 45.98], [2.81, 6.87, 45.98], [5.17, 1.12, 45.99], [0.01, 5.16, 44.84], [0.01, 2.83, 44.84], [5.1, 3.99, 44.77], [2.89, 3.99, 44.77], [5.99, 5.99, 43.96], [2.0, 2.0, 43.96], [5.99, 2.0, 43.96], [2.0, 5.99, 43.96], [6.87, 0.01, 43.11], [1.12, 0.0, 43.11], [3.99, 6.81, 43.06], [4.0, 1.18, 43.06], [6.82, 5.12, 41.94], [1.17, 2.87, 41.94], [6.8, 2.89, 41.94], [1.19, 5.1, 41.94], [4.0, 1.17, 40.83], [3.99, 6.81, 40.83], [1.12, 0.01, 40.78], [6.87, 0.01, 40.78], [2.0, 2.0, 39.93], [5.99, 5.99, 39.93], [2.0, 5.99, 39.93], [5.99, 2.0, 39.93], [2.88, 3.99, 39.08], [5.11, 3.99, 39.08], [0.0, 2.83, 39.03], [0.01, 5.17, 39.03], [2.83, 1.13, 37.92], [5.16, 6.86, 37.92], [2.82, 6.88, 37.92], [5.18, 1.11, 37.92], [0.01, 5.16, 36.8], [0.0, 2.83, 36.8], [5.1, 3.99, 36.75], [2.88, 4.0, 36.75], [5.99, 5.99, 35.9], [2.0, 2.0, 35.9], [5.99, 2.0, 35.9], [2.0, 5.99, 35.9], [6.87, 0.01, 35.05], [1.12, 0.0, 35.06], [3.99, 6.81, 35.0], [4.0, 1.18, 35.0], [6.82, 5.12, 33.89], [1.17, 2.87, 33.89], [6.8, 2.89, 33.89], [1.19, 5.1, 33.89], [4.0, 1.17, 32.77], [3.99, 6.81, 32.78], [1.12, 0.01, 32.72], [6.87, 0.01, 32.73], [2.0, 2.0, 31.88], [5.99, 5.99, 31.88], [2.0, 5.99, 31.88], [5.99, 2.0, 31.87], [2.89, 3.99, 31.08], [5.11, 3.99, 31.07], [0.01, 2.83, 31.01], [0.01, 5.16, 31.01], [2.82, 1.12, 29.83], [5.16, 6.86, 29.84], [2.81, 6.86, 29.84], [5.17, 1.12, 29.83], [7.96, 5.14, 28.81], [7.96, 2.85, 28.81], [5.09, 3.99, 28.76], [2.92, 3.99, 28.78], [5.99, 5.93, 27.9], [1.99, 2.06, 27.9], [5.99, 2.06, 27.9], [1.99, 5.92, 27.9], [6.95, 0.01, 27.36], [1.02, 0.01, 27.35], [3.99, 6.89, 27.04], [3.99, 1.1, 27.03], [1.09, 4.0, 26.48], [6.8, 3.99, 26.34]], "relaxed_positions_A": [[7.97, 7.97, 6.63], [1.99, 1.99, 6.66], [7.97, 0.0, 8.6], [1.99, 0.0, 8.62], [0.0, 1.99, 8.62], [1.99, 1.99, 10.54], [7.97, 7.97, 10.6], [1.99, 1.99, 13.31], [0.0, 0.0, 13.36], [1.99, 1.99, 15.31], [0.0, 1.99, 15.31], [1.99, 0.0, 15.31], [0.0, 0.0, 17.25], [1.99, 1.99, 17.3], [-0.01, 0.0, 20.02], [2.01, 1.98, 20.07], [-0.02, 0.01, 22.01], [1.98, 0.01, 21.95], [7.96, 2.07, 22.07], [2.1, 1.77, 24.12], [3.92, 3.99, 24.01], [7.97, 3.98, 6.63], [1.99, 5.97, 6.66], [7.97, 3.99, 8.6], [1.99, 3.99, 8.62], [0.0, 5.98, 8.62], [1.99, 5.98, 10.54], [7.97, 3.98, 10.6], [1.99, 5.98, 13.31], [0.0, 3.99, 13.36], [1.99, 5.98, 15.31], [0.0, 5.98, 15.31], [1.99, 3.99, 15.31], [0.0, 3.99, 17.25], [1.99, 5.98, 17.3], [7.96, 3.99, 19.92], [2.01, 6.0, 20.07], [7.95, 3.99, 21.8], [1.9, 3.99, 22.12], [-0.01, 5.91, 22.07], [2.1, 6.21, 24.12], [3.99, 0.01, 23.82], [3.98, 7.97, 6.63], [5.98, 1.99, 6.66], [3.98, 0.0, 8.6], [5.98, 0.0, 8.62], [3.99, 1.99, 8.62], [5.97, 1.99, 10.54], [3.98, 7.97, 10.6], [5.98, 1.99, 13.31], [3.99, 0.0, 13.36], [5.98, 1.99, 15.31], [3.99, 1.99, 15.31], [5.98, 0.0, 15.31], [3.99, 0.0, 17.25], [5.98, 1.99, 17.3], [3.98, 0.0, 19.97], [5.94, 1.99, 20.07], [3.99, 0.01, 21.95], [5.98, 0.01, 21.93], [3.97, 2.01, 21.97], [5.87, 1.86, 24.14], [1.48, 3.99, 25.15], [3.98, 3.98, 6.63], [5.98, 5.97, 6.66], [3.98, 3.99, 8.6], [5.98, 3.99, 8.62], [3.99, 5.98, 8.62], [5.97, 5.98, 10.54], [3.98, 3.98, 10.6], [5.98, 5.98, 13.31], [3.99, 3.99, 13.36], [5.98, 5.98, 15.31], [3.99, 5.98, 15.31], [5.98, 3.99, 15.31], [3.99, 3.99, 17.25], [5.98, 5.98, 17.3], [3.97, 3.99, 20.06], [5.94, 5.99, 20.07], [3.96, 3.99, 22.09], [6.03, 3.99, 22.11], [3.97, 5.97, 21.97], [5.87, 6.13, 24.14], [-0.01, 0.01, 23.89], [6.85, 3.99, 49.44], [1.15, 3.99, 49.44], [4.0, 1.08, 48.79], [4.0, 6.91, 48.78], [1.04, 0.01, 48.54], [6.97, 0.0, 48.54], [2.0, 2.05, 48.0], [6.0, 5.93, 48.0], [2.0, 5.93, 48.0], [6.01, 2.05, 48.0], [2.92, 3.99, 47.15], [5.09, 3.99, 47.16], [0.02, 2.86, 47.12], [0.02, 5.12, 47.13], [2.83, 1.12, 46.05], [5.18, 6.86, 46.05], [2.83, 6.86, 46.05], [5.18, 1.12, 46.05], [0.02, 5.16, 44.9], [0.02, 2.83, 44.9], [5.12, 3.99, 44.84], [2.9, 3.99, 44.84], [6.0, 5.99, 44.02], [2.01, 2.0, 44.02], [6.0, 2.0, 44.02], [2.01, 5.98, 44.02], [6.88, 0.01, 43.18], [1.13, 0.0, 43.18], [4.0, 6.81, 43.12], [4.01, 1.18, 43.12], [6.83, 5.12, 42.01], [1.18, 2.87, 42.01], [6.81, 2.89, 42.01], [1.2, 5.09, 42.01], [4.01, 1.17, 40.9], [4.0, 6.81, 40.9], [1.13, 0.0, 40.84], [6.88, 0.01, 40.85], [2.01, 2.0, 40.0], [6.0, 5.99, 40.0], [2.01, 5.98, 40.0], [6.0, 2.0, 40.0], [2.89, 3.99, 39.15], [5.12, 3.99, 39.15], [0.01, 2.83, 39.1], [0.02, 5.17, 39.1], [2.84, 1.13, 37.98], [5.17, 6.86, 37.98], [2.83, 6.88, 37.98], [5.19, 1.11, 37.98], [0.02, 5.16, 36.87], [0.02, 2.83, 36.87], [5.12, 3.99, 36.82], [2.89, 3.99, 36.82], [6.0, 5.99, 35.97], [2.01, 2.0, 35.97], [6.0, 2.0, 35.97], [2.01, 5.98, 35.97], [6.88, 0.01, 35.12], [1.13, 0.0, 35.12], [4.0, 6.81, 35.07], [4.01, 1.18, 35.07], [6.83, 5.12, 33.96], [1.18, 2.87, 33.96], [6.81, 2.89, 33.96], [1.2, 5.09, 33.96], [4.01, 1.17, 32.84], [4.0, 6.81, 32.84], [1.13, 0.0, 32.79], [6.88, 0.01, 32.79], [2.01, 2.0, 31.94], [6.0, 5.99, 31.94], [2.01, 5.98, 31.94], [6.0, 2.0, 31.94], [2.9, 3.99, 31.13], [5.12, 3.99, 31.12], [0.02, 2.83, 31.07], [0.02, 5.15, 31.07], [2.84, 1.12, 29.9], [5.17, 6.86, 29.9], [2.83, 6.86, 29.9], [5.17, 1.12, 29.9], [7.98, 5.14, 28.85], [7.98, 2.85, 28.85], [5.11, 3.99, 28.81], [2.93, 3.99, 28.83], [6.02, 5.92, 27.93], [2.01, 2.07, 27.93], [6.01, 2.06, 27.93], [2.01, 5.91, 27.93], [6.99, 0.01, 27.35], [1.04, 0.01, 27.32], [4.01, 6.91, 27.12], [4.01, 1.07, 27.12], [1.14, 3.99, 26.54], [6.83, 3.99, 26.38]], "largest_force_eV_per_A": 0.045}, "notes_on_the_results": {"warnings": ["Alone, the slab of IrP₃ has states deep in its gap, as a face that isn't fully reconstructed does. Its bare levels, the dipole and the work may therefore be far from a real surface's, and so may the line-up where the crystals hardly bond.", "The joined cell has next to no gap in r²SCAN, so the offsets depend on how the states there are filled.", "The joined cell has rearranged, moving an atom of H in K₂MgH₄ by 1.9 Å and an atom of P in IrP₃ by 1.3 Å, and another search could end elsewhere.", "The crystals have begun to react or mix, and the values include that. These atoms have lost at least half of their shortest bonds to their own crystal, and are bonded to the other: 1 H of K₂MgH₄ (from Mg to P).", "Alone, the slab of IrP₃ has rearranged, moving an atom of P by 1.3 Å, much as in the joined cell. Its bare levels are that slab's, and the work is measured against it."]}, "run_times": ["structure search with the learned potential PET-MAD and D3 (180 atoms): 398 s on 16 vCPUs (AMD EPYC).", "r²SCAN+rVV10 potentials and edges of a bulk crystal in our DFT code, 2 runs (7 to 16 atoms): 5 s each on 16 vCPUs (AMD EPYC).", "HSE06 band edges of a bulk crystal in our DFT code, 2 runs (7 to 16 atoms): 7 to 12 s each on 16 vCPUs (AMD EPYC).", "r²SCAN+rVV10 relaxation of a slab in our DFT code, 3 runs (84 to 180 atoms): 47 to 323 s each on 16 vCPUs (AMD EPYC, Intel Xeon).", "r²SCAN+rVV10 single point of a slab in our DFT code, 3 runs (84 to 180 atoms): 31 to 234 s each on 16 vCPUs (AMD EPYC, Intel Xeon)."]}